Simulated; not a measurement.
{"formula": "FrAgF3", "space_group": "I4/mcm", "property": "orbital make-up of the electronic states", "method": {"name": "r²SCAN, with Löwdin's projections of the states", "program": "our DFT code", "known_error": "In our tests on 61 crystals, our DFT code and VASP agreed within 0.05 eV on a centre and 1 point on a share nine times in ten, but another choice of orbitals often changes a share by 10 to 60% of itself, and typically moves a centre by 0.1 eV, or by 0.3 for an early metal's d and 0.7 for a metal's p."}, "notes": ["Our DFT code projects the states on free atoms' orbitals, made orthogonal by Löwdin's method, and our own script averages over energy, so counts and shares are approximate.", "A shell's centre is the mean energy of the middle 80% of its filled states, over all its element's atoms, and its marks are the means around their 10% and 90% points. Its count includes its share of the bonds, so a formally empty shell has one too.", "What a shell has below the lowest energy that is counted, as in the 2s bands of N, O and F, is left out, so its count can be short.", "Energies are from the valence-band top, and states are counted down to −12 eV. A shell may have gaps between its marks, so its centre is a mean and needn't be a level. Weight in a distant band can pull a mark far out, and the centre too.", "The shares of the highest filled and the lowest empty state are means over any states that are degenerate with them. Those within 0.3 eV can differ, since a flatter band nearby can outweigh that state.", "The rest of the states lies in shells that aren't named, such as most elements' outer s, or in no orbital, as between the atoms. Most metals' empty p shells aren't projected on, so their neighbours' counts and shares take in part of that weight.", "The values leave out spin–orbit coupling.", "The remaining notes are on the crystal's structure and ground state.", "Nearly all the compounds of Fr from which the hull is built are copies of like elements' compounds, so a missing competing phase is likelier than usual.", "r²SCAN can choose the wrong magnetic order, or give one to a crystal that really has none."], "caution": "The crystal's structure or ground state is in some doubt; see the notes after the results.", "values": {"filled_shells": {"Ag 4d": {"electrons_per_atom": 9.3, "centre_eV": -2.91, "lower_mark_eV": -5.3, "upper_mark_eV": -1.3}, "F 2p": {"electrons_per_atom": 5.7, "centre_eV": -3.24, "lower_mark_eV": -5.4, "upper_mark_eV": -1.6}}, "shares_within_0.3_eV_of_the_valence_band_top_percent": {"F 2p": 49, "Ag 4d": 48, "the rest": 4}, "shares_within_0.3_eV_of_the_conduction_band_bottom_percent": {"Ag 4d": 57, "F 2p": 40, "the rest": 3}, "shares_of_the_highest_filled_state_percent": {"F 2p": 51, "Ag 4d": 47, "the rest": 2}, "shares_of_the_lowest_empty_state_percent": {"Ag 4d": 59, "F 2p": 37, "the rest": 4}}, "structure": {"cell": {"a": 6.573, "c": 8.608}, "sites": [["Fr", "4a", 0, 0, 0.25], ["Ag", "4d", 0, 0.5, 0], ["F", "4b", 0, 0.5, 0.25], ["F", "8h", 0.2228, 0.7228, 0]], "relaxed_in": "r²SCAN", "starting_structure": "a guess, made by putting other elements into another crystal's structure, with its cell estimated from like compounds, by learned potentials and a fit to DFT's volumes"}, "ground_state": {"method": "r²SCAN", "program": "our DFT code", "energy_above_hull_meV_per_atom": 0, "magnetic_order": "antiferromagnetic"}, "notes_on_the_results": {"notes": ["The remaining notes are on the crystal's structure and ground state.", "Without a U, the gap in r²SCAN of a compound with moments on an open d shell can be several times too narrow."]}, "run_times": {"this_property": ["Our DFT code, r²SCAN single point with density of states (20 atoms, 100 k-points, 567-point k-mesh for the density of states, spin-polarised): 59 s on 16 vCPUs (Intel Xeon)."]}}